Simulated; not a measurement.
{"formula": "Y3AuO6", "space_group": "P-1", "property": "lattice thermal conductivity", "of": {"temperature_K": 300}, "method": {"name": "the phonons' Boltzmann equation with three-phonon, four-phonon and isotope scattering, and wave-like tunnelling between branches, on forces from r²SCAN", "program": "The DFT code, phono3py 4.13 and FourPhonon 1.3, with our own scripts for the force constants", "known_error": "In our test of r²SCAN near 300 K on 44 crystals that are bonded in three dimensions, it lay typically 13% above single crystals' measured values and 50% above polycrystals', and one in ten was off by a factor of 2."}, "notes": ["The crystal is taken as perfectly ordered, and any mixing of its elements on one kind of site, as in a solid solution, would usually lower the conductivity, and greatly if their masses differ widely.", "The conductivity is a mean over directions, for the perfect lattice as it is at 0 K, whether or not that survives to this temperature.", "The force constants were fitted to the forces in 142 randomly displaced supercells, with Born charges found by perturbation theory with r²SCAN.", "The strongest bonds set the cubic forces' share, which says little of a loosely held atom.", "The carriers' medians are weighted by the heat that each mode carries, and that of the free path needn't be the product of the other two. These medians follow whichever modes still carry the heat, so more scattering can raise them.", "Branches are counted from the lowest at each wavevector.", "The phonons' mesh has 945 wavevectors, and a listed mode's share of the heat is that of all its equivalent wavevectors together. The modes nearest Γ also stand for the longer waves that the mesh misses, so their shares, and those of the lowest frequencies, depend on the mesh.", "Tunnelling between branches is in the conductivity, and is left out of the shares of the heat and of the medians.", "An element's sites are numbered in the order in which the structure lists them.", "Wavevectors q are in the reciprocal axes of the conventional cell.", "The values leave out spin–orbit coupling.", "The remaining notes are on the crystal's structure and ground state.", "In our tests on compounds of Rh, Ir, Pd, Pt or Au with oxygen or a halogen, the gap in r²SCAN was typically 30 to 50% narrower than HSE06's, which may itself be too wide."], "values": {"conductivity_W_per_m_K": 9.3, "conductivity_by_axis_W_per_m_K": {"a": 9.8, "b": 11, "c": 7.4}, "principal_conductivities_W_per_m_K": [6.9, 9.6, 11], "isotopically_pure_conductivity_W_per_m_K": 9.3, "conductivity_in_100_nm_grains_W_per_m_K": 5.0, "conductivity_by_axis_within_one_100_nm_grain_W_per_m_K": {"a": 5.2, "b": 5.6, "c": 4.2}, "frequency_below_which_heat_is_carried_in_100_nm_grains_cm-1": {"50%": 88, "90%": 261}, "percent_of_heat_by_the_lowest_three_branches_in_100_nm_grains": 60, "lattice_thermal_diffusivity_mm2_per_s": 3.8, "isochoric_heat_capacity_MJ_per_m3_K": 2.44, "heat_carriers": {"median_free_path_nm": 86, "median_speed_km_per_s": 3.1, "median_lifetime_ps": 24, "percent_of_heat_capacity_that_carries_half_the_heat": 0.46}, "frequency_below_which_heat_is_carried_cm-1": {"50%": 55, "90%": 178}, "percent_of_heat_by_frequency_cm-1": {"0 to 50": 43, "50 to 100": 33, "100 to 150": 10, "150 to 200": 5, "200 to 250": 2, "250 to 300": 1, "over 300": 5}, "percent_of_heat_by_branch": {"1": 18, "2": 31, "3": 29, "4": 4, "5": 3, "6": 2, "7 to 30": 13}, "modes_that_carry_the_most_heat": [{"branch": 3, "at": "q = (0, 1/9, 0)", "equivalent_wavevectors": 2, "frequency_cm-1": 47, "speed_km_per_s": 6.8, "lifetime_ps": 85, "percent_of_heat": 5.3}, {"branch": 3, "at": "q = (1/15, 0, 0)", "equivalent_wavevectors": 2, "frequency_cm-1": 36, "speed_km_per_s": 5.5, "lifetime_ps": 110, "percent_of_heat": 3.9}, {"branch": 2, "at": "q = (0, 0, 1/7)", "equivalent_wavevectors": 2, "frequency_cm-1": 23, "speed_km_per_s": 3.5, "lifetime_ps": 120, "percent_of_heat": 2.1}, {"branch": 2, "at": "q = (1/15, 0, 0)", "equivalent_wavevectors": 2, "frequency_cm-1": 22, "speed_km_per_s": 3.6, "lifetime_ps": 120, "percent_of_heat": 1.9}, {"branch": 1, "at": "q = (0, 1/9, 0)", "equivalent_wavevectors": 2, "frequency_cm-1": 19, "speed_km_per_s": 2.9, "lifetime_ps": 160, "percent_of_heat": 1.8}, {"branch": 2, "at": "q = (1/15, −1/9, 0)", "equivalent_wavevectors": 2, "frequency_cm-1": 33, "speed_km_per_s": 3.5, "lifetime_ps": 130, "percent_of_heat": 1.8}, {"branch": 3, "at": "q = (0, 0, 1/7)", "equivalent_wavevectors": 2, "frequency_cm-1": 38, "speed_km_per_s": 5.7, "lifetime_ps": 39, "percent_of_heat": 1.7}, {"branch": 3, "at": "q = (1/15, 0, −1/7)", "equivalent_wavevectors": 2, "frequency_cm-1": 53, "speed_km_per_s": 6.0, "lifetime_ps": 37, "percent_of_heat": 1.7}], "heat_capacity_weighted_anharmonic_linewidth_percent_of_frequency": 2.2, "cubic_forces_at_classical_thermal_displacements_percent_of_harmonic": 14, "four_phonon_percent_of_heat_carrying_phonons_scattering": 5, "tunnelling_percent_of_conductivity": 3}, "structure": {"cell": {"a": 3.579, "b": 5.53, "c": 7.017, "alpha": 90.02, "beta": 102.73, "gamma": 91.22}, "sites": [["Y", "1a", 0, 0, 0], ["Y", "2i", 0.3888, 0.4694, 0.7357], ["Au", "1b", 0, 0, 0.5], ["O", "2i", 0.1274, 0.7985, 0.2879], ["O", "2i", 0.1641, 0.3135, 0.3931], ["O", "2i", 0.478, 0.7439, 0.9716]], "relaxed_in": "r²SCAN", "starting_structure": "a guess, made by putting other elements into another crystal's structure, and relaxing or resizing it with learned potentials"}, "ground_state": {"method": "r²SCAN", "program": "dft", "energy_above_hull_meV_per_atom": 0, "magnetic_order": "none"}, "notes_on_the_results": {"notes": ["The direction of the lowest principal value lies 13° from the normal to a and b.", "The conductivity would be 5% higher without four-phonon scattering, and unchanged in the relaxation-time approximation.", "Our own correction for the longest sound waves, which phono3py's mesh samples poorly, gives 16% of the conductivity.", "The grains' walls are taken to scatter every phonon. The conductivity in grains includes 0.32 W/(m K) of tunnelling, which was calculated again with the walls' scattering added to the modes' widths. The values by axis within one grain include tunnelling.", "Tunnelling isn't calculated again for the mean values without four-phonon scattering and with one isotope of each element, but is held at 0.32 W/(m K).", "By the fitted force constants, the lowest optical mode at Γ is 100 cm⁻¹, with 62% of its kinetic energy on Y (57% on Y1), 20% on Au and 18% on O (11% on O2); and the lowest mode of the waves that double the cell, at q = (1/2, 0, 1/2), is 58 cm⁻¹, with 84% of its kinetic energy on Y (80% on Y1) and 16% on O. A mode can be low because its atoms are heavy, so these shares needn't show which atom is held most loosely.", "A separate calculation of its harmonic spectrum, by frozen waves, found no imaginary mode at its own wavevectors."]}, "run_times": {"this_property": ["Drawing of randomly displaced supercells: 1 s on 4 vCPUs (AMD EPYC).", "r²SCAN single point, 140 runs: from 6 s (30 atoms, 2×2×2 k-mesh) to 31 s (50 atoms, 2×2×2 k-mesh) on 4 vCPUs (AMD EPYC), summing to 37 min.", "r²SCAN single point, 6 runs (50 atoms): from 9 s (10 k-points) to 12 s (12 k-points) on 16 vCPUs (AMD EPYC), summing to 62 s.", "r²SCAN DFPT permittivity and Born charges with their ground state (10 atoms, 108 k-points, further k-points of its own for the field's response): 14 s on 16 vCPUs (AMD EPYC).", "phono3py and FourPhonon, phonon Boltzmann transport with three-phonon scattering and randomly sampled four-phonon processes, after a fit of force constants to given forces (10 atoms, 945 three-phonon q-points): 7.0 min on 16 vCPUs (AMD EPYC).", "Together these used 4.7 vCPU-hours."]}}